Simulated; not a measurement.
{"film": "amorphous In–Zn oxide (In:Zn = 5:1)", "defect": "an added N₂ molecule", "series": "N₂ molecules in amorphous In–Zn oxide (In:Zn = 5:1), from site to site", "method": "Plane-wave PAW DFT in our DFT code, at the one k-point (¼, ¼, ¼) and at the film's own fixed lattice. r²SCAN found the structures, with the middle of a smooth cutoff at 330 eV in the searches and then at 540 eV. HSE06, DD-PBE0 and HISS are single points at those structures, at 510 eV. DD-PBE0 has 1/ε∞ = 0.244 of exact exchange, by the film's calculated ε∞, and HISS is a double range-separated hybrid. An even number of electrons was relaxed without spin, and then tested for a lower magnetic state in r²SCAN, but not in the hybrids. \"HSE06, relaxed\" is no single point, but has each structure converged again in HSE06. At each charge DFT relaxed starting structures about the site. Where a first round of those gave a form of the wanted sort, with an even number of electrons, a learned potential proposed more. The lowest form of that sort was taken, which needn't be the lowest in the cell. Where hops were searched, it then settled, step by step, into any lower minimum that it reaches with its charge kept, either over less than 0.2 eV or, if that minimum is no hop away, by a way no higher than its lowest hop. The film wasn't annealed about it. Only whole, neutral N₂ was searched. The first starts lay within about 3.5 Å of the chosen O, and were followed wherever they relaxed to. No dispersion correction was added, which would lower a molecule's energy in the film. Its turning and rattling are treated as harmonic vibrations, which is crude in a wide void. A formation energy counts from the free molecule at rest. The edges are from a 2×2×2 mesh through Γ. Electrons that spread over more than a quarter of the atoms are the band's, and give no value. Atoms' charges and spins, lengths and harmonic wavenumbers are r²SCAN's, the last with all but the defect's own atoms held. A free energy adds the ideal gases, those atoms' modes and an O₂'s spin states, less the chosen O's three modes for each O of the film that those atoms include or replace, and no other change in the film's vibrations or edges. To see whether the glass itself had relaxed, each of r²SCAN's forms was undone and relaxed, which can miss a gain. A form one hop away wasn't, and may include one. It's the end of a hop that was recorded, and others may end lower. In, Ga and Zn count as bonded to O, F or N within 2.65, 2.35 and 2.5 Å, and to Cl within 0.35 more. Two anions are bonded within 2.1 Å, or 2.3 with Cl. A metal's count of O leaves out an added O₂. Its bond to O is broken or made if it passes that length by 0.15 Å on both sides. Coordinates are in Å from the middle of the defect's anions, or from the O that has most of a lone hole, as are a form's distances to the chosen site and to other forms. The film's change leaves out any atom that is added or taken out, with its bonds.", "film's_making": "The film is modelled by 7 cubic, periodic and stoichiometric cells of 174 atoms, with no surface and no hydrogen of their own. A learned potential cooled each from a melt, at 30 K/ps from 1,900 to 700 K, at no pressure. Most compositions were cooled more slowly, but those like this one then tend to crystallise. 1 more of this film's cells was dropped for beginning to crystallise. r²SCAN relaxed the cells to zero pressure, though a cube keeps a shear stress of about 1 GPa, and aged them: it put a vacancy (neutral, and +2) or a proton at each O, or a hydride beside each metal atom, relaxed, undid that and relaxed again, and kept any form that was over 0.04 eV lower with no O–O or metal–metal bond. A wider search can still find lower ones. A sputtered or ALD film isn't made so, and its structure may differ.", "known_errors": "At 30 sites of ten such defects in three compositions, r²SCAN's search was repeated with up to twice the starts and other random shakes. Of their 55 forms, 51 kept their energy within 0.05 eV. The other four differed by 0.3 to 0.5 eV (20 to 35% of r²SCAN's mean gap), two each way, so a search can miss a lower form. In cells four times as large, relaxed again in r²SCAN at the lower cutoff and with no new search, 55 formation energies moved by 0.13 eV, and 39 levels by 0.12 (root mean squares; both about 9% of that gap). Those of charged added O, of two holes and of two trapped electrons moved by up to 0.5. At the same structures, 16 r²SCAN levels differed in VASP by 0.04 eV, and 47 formation energies by 0.08 (root mean squares; 3 and 6% of that gap).", "lab_check": "No energy or level of this defect in an amorphous film was compared with a measurement, so those and their trends with composition are unchecked.", "cell": {"atoms": "In60 Zn12 O102", "side_Å": 13.24, "film's_density_g/cm³": 6.63}, "site": "cell 5, site 156, an O that was chosen beside its cell's widest void", "cell's_gap_eV": {"r²SCAN": 0.74, "HSE06": 1.79, "DD-PBE0": 2.41, "HISS": 2.68, "HSE06, relaxed": 1.85}, "charges": [{"charge": "0", "starting_structures": "27", "it_is": "an N₂ molecule", "bonds": ["N–N at 1.097 Å"], "its_anions": [{"atom": "N", "its_metals_(and_how_many_O_each_has)": "none", "Bader_charge_e": -0.05}, {"atom": "N", "its_metals_(and_how_many_O_each_has)": "none", "Bader_charge_e": -0.08}], "from_the_chosen_site_Å": 2.23, "film's_change": {"furthest_move": "In by 0.81 Å", "move_over_0.5_Å": "1 In", "bonds_broken": "3 In–O", "bonds_made": "3 In–O"}, "atoms_within_3.5_Å_xyz": "N 0.08 0.31 -0.44; N -0.08 -0.31 0.44; O -2.03 0.86 1.39; O 0.39 -1.32 -2.45; O 0.61 2.79 -0.14; O 2.65 0.31 -1.11; O 1.40 1.19 2.37; O -2.47 -1.80 -0.25; O 1.73 -1.41 2.12; In -0.97 -2.55 -1.47; In 2.22 -1.74 -1.35; In -2.22 -1.27 1.83; In 3.00 0.20 1.11; O -2.12 1.02 -2.21; In -0.33 0.44 -3.20; In -2.53 2.12 -0.11; O 0.94 -3.14 -0.47; Zn 0.50 -0.36 3.26", "its_own_atoms'_wavenumbers_cm⁻¹": [2354, 295, 273, 237, 194, 143], "formation_energy_eV": {"r²SCAN": 1.26, "HSE06": 1.61, "DD-PBE0": 1.59, "HISS": 1.45, "HSE06, relaxed": 1.53}, "to_add_for_a_free_energy_eV": {"against": "1 bar of N₂", "100 °C": 0.63}}], "note_on_the_runs": "A run of rough relaxations has up to four, with the time of all and the steps of the longest.", "run_times": ["rough r²SCAN relaxations of a search, in our DFT code, 8 runs (174 to 176 atoms): 163 to 1,419 s each on 4 vCPUs (AMD EPYC, Intel Xeon).", "relaxations with a learned potential, and not DFT (176 atoms): 11 s on one shared H100.", "r²SCAN relaxation and single point, in our DFT code, 2 runs (174 to 176 atoms): 247 to 858 s each on 8 vCPUs (AMD EPYC, Intel Xeon).", "single points in HSE06, DD-PBE0, HISS, with the search for lower states, in our DFT code (176 atoms): 40 s on one H100.", "HSE06 relaxation and single point, in our DFT code (176 atoms): 25 s on one H100.", "r²SCAN force constants by finite differences, in our DFT code, 2 runs (174 to 176 atoms): 284 to 440 s each on 8 vCPUs (AMD EPYC).", "the molecule N₂ in each method, with its modes, in our DFT code (2 atoms): 167 s on 8 vCPUs (AMD EPYC).", "rough r²SCAN relaxations of a search, in our DFT code (174 atoms): 108 s on 8 vCPUs (AMD EPYC).", "single points in HSE06, DD-PBE0, HISS, with the search for lower states, in our DFT code (174 atoms): 54 s on one H200.", "HSE06 relaxation and single point, in our DFT code (174 atoms): 20 s on one H200.", "single points in r²SCAN, HSE06, DD-PBE0, HISS, with the search for lower states, in our DFT code (174 atoms): 153 s on one H200.", "single points in HSE06, with the search for lower states, in our DFT code (174 atoms): 43 s on one H200."]}